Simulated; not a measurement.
{"film": "amorphous In₂O₃", "defect": "one added O", "series": "Added O atoms in amorphous In₂O₃, from site to site", "method": "Plane-wave PAW DFT in our DFT code, at the one k-point (¼, ¼, ¼) and at the film's own fixed lattice. r²SCAN found the structures, with the middle of a smooth cutoff at 330 eV in the searches and then at 540 eV. HSE06, DD-PBE0 and HISS are single points at those structures, at 510 eV. DD-PBE0 has 1/ε∞ = 0.243 of exact exchange, by the film's calculated ε∞, and HISS is a double range-separated hybrid. An even number of electrons was relaxed without spin, and then tested for a lower magnetic state in r²SCAN, but in the hybrids only at a peroxide's saddles with a narrow gap. \"HSE06, relaxed\" is no single point, but has each structure converged again in HSE06. At each charge DFT relaxed starting structures about the site. Where a first round of those gave a form of the wanted sort, with an even number of electrons, a learned potential proposed more. The lowest form of that sort was taken, which needn't be the lowest in the cell. Where hops were searched, it then settled, step by step, into any lower minimum that it reaches with its charge kept, either over less than 0.2 eV or, if that minimum is no hop away, by a way no higher than its lowest hop. The film wasn't annealed about it. At −2 the added O is an oxide ion like the rest, and is taken to be the one that is left over when all O are matched to the perfect film's sites by the least movement. At 0 two O are bonded, as a peroxide. The first starts lay within about 3.5 Å of the chosen O, and were followed wherever they relaxed to. The charge −1, which has one hole within 4.2 Å of the added O, was searched from their forms. A single hole counts as trapped if two atoms have at least 0.45 of its spin in r²SCAN, by Hirshfeld's moments. r²SCAN tends to spread a hole, and to distort the film too little about it. It may find none where a hybrid would, and the hybrids' single points may bind one too weakly. That, or a missed form, would make the correlation energy U too low. So a hole was also relaxed in HSE06 directly, with the metals pushed back from one O near the defect, and the spin set there. It began from r²SCAN's lowest minimum, or from the form with no hole, and r²SCAN's starts may include its result. In \"HSE06, relaxed\", levels and comparisons between sites take the lower of the two forms, unless that hole went over 4.2 Å away. Where it's over 0.1 eV the lower, those comparisons leave out the other methods' values that involve this charge, as a film's means always do. They leave out those values in every method where HSE06's hole didn't stay at the defect, and r²SCAN's lies over 0.2 eV above one that spread or went elsewhere. A hop moves the defect by over 1.5 Å, or changes which anions are bonded to each other. It keeps its charge all the way, and in r²SCAN has a barrier back of at least 0.15 eV. Ways on which the charge leaves for a band weren't aimed at, and don't count. An oxide ion often moves by pushing on the next, so any O within 3 Å of it may make that move. But where the spare's own place moves no more than 1.5 Å, it's called a rearrangement, and isn't ranked among the ion's hops. A peroxide's paths were searched without spin, so a lower one on which its two holes part would be missed. A hop's barrier is r²SCAN's highest saddle over the start, with no zero-point energy or correction for images. Where it has several, those within 0.1 eV of that one were tested too, and some lower ones, as where its prefactor is large. So was every saddle at which a peroxide's bond is over 1.6 Å long, or shared with a third O, as the hybrids raise those. Its rate adds the waiting time over any of them that lengthens the wait by a quarter or more in some method. An untested one may still be the slowest. A rate is along that one way, and counts no time in any minimum but the start. A hop's end may fall further. A single hop may be undone, so these aren't the activation energies of diffusion. Climbing-image nudged elastic bands (NEBs) ran towards the likeliest neighbouring minima. A saddle was sought at each hump, and any that converged was relaxed down both sides, until saddles, or NEBs with no hump, joined the two ends, or a few rounds had run. The lowest hops found are given, with each sort of end in turn. Rates are from harmonic transition-state theory with quantum modes and no thermal expansion, times Skodje and Truhlar's tunnelling factor for a parabolic barrier. A prefactor is one saddle's rate divided by exp(−barrier/kT), so it includes the zero-point energy, which the barrier leaves out. Every method's rate has r²SCAN's prefactor, in which any other mode within 15 cm⁻¹ of zero counts as 15. The modes are the whole cell's, at the lower cutoff. Structures and charges are r²SCAN's. A way that was still unjoined after a few rounds of NEBs was dropped, unless those put it under every joined hop, in which case more were run. In, Ga and Zn count as bonded to O, F or N within 2.65, 2.35 and 2.5 Å, and to Cl within 0.35 more. Two anions are bonded within 2.1 Å, or 2.3 with Cl. A metal's count of O leaves out an added O₂. Its bond to O is broken or made if it passes that length by 0.15 Å on both sides.", "film's_making": "The film is modelled by 7 cubic, periodic and stoichiometric cells of 180 atoms, with no surface and no hydrogen of their own. A learned potential cooled each from a melt, at 30 K/ps from 1,900 to 700 K, at no pressure. Most compositions were cooled more slowly, but those like this one then tend to crystallise. 5 more of this film's cells were dropped for beginning to crystallise. r²SCAN relaxed the cells to zero pressure, though a cube keeps a shear stress of about 1 GPa, and aged them: it put a vacancy (neutral, and +2) or a proton at each O, or a hydride beside each metal atom, relaxed, undid that and relaxed again, and kept any form that was over 0.04 eV lower with no O–O or metal–metal bond. A wider search can still find lower ones. A sputtered or ALD film isn't made so, and its structure may differ.", "known_errors": "At 14 sites of seven such defects in two compositions, r²SCAN's search was repeated with about twice the starts and paths. Two, of F and Cl in an O's place, found lower starts and hadn't ended. Of the others' 14 lowest barriers, eight stayed within 0.05 eV, and six fell, by 3 to 23%, so a lower hop is often missed. Converged again in cells four times as large, in r²SCAN at the lower cutoff, 13 barriers moved by 0.06 eV (root mean square; 4% of their mean), and one of them by about 20%. Another, which moves 26 atoms, didn't converge there. At the same structures, 94 r²SCAN barriers, none of them O₂'s, differed in VASP by 0.05 eV (root mean square; 4% of their mean), and the oxide ion's by 9%. Against the RPA at the same structures, 131 barriers of F, Cl, N₂ and the oxide ion differed by 8% in r²SCAN, 4% in HSE06, 5% in DD-PBE0 and 14% in HISS (root mean squares, over their mean of 1.3 eV). But 31 of a peroxide were on average 5% under the RPA's in r²SCAN, and 28% over it in HSE06, 33% in DD-PBE0 and 55% in HISS. These defects' prefactors weren't tested, and nor was the harmonic approximation.", "lab_check": "We know of no measured barrier or rate that is surely this defect's, so these values are unchecked.", "cell": {"atoms": "In72 O108", "side_Å": 13.55, "film's_density_g/cm³": 6.77}, "site": "cell 2, site 78, an O that was chosen at random, apart from its cell's others, though its defect then led to a lower form of the cell", "charges": [{"charge": "−2", "start": {"it_is": "an oxide ion", "its_anions": [{"atom": "O", "its_metals_(and_how_many_O_each_has)": "In at 2.13 Å (5 O), In at 2.14 Å (5 O), In at 2.15 Å (6 O)", "Bader_charge_e": -1.3}]}, "other_charges'_lowest_forms,_with_electrons_at_the_conduction_edge": {"0": {"away_Å": 5.1, "over_this_start,_with_that_move_but_no_barrier_eV": {"r²SCAN": 0.81, "HSE06": 0.98, "DD-PBE0": 1.54, "HISS": 1.8, "HSE06, relaxed": 1.05}}, "−1": {"away_Å": 6.0, "over_this_start,_with_that_move_but_no_barrier_eV": {"r²SCAN": 0.43, "HSE06": 0.78, "DD-PBE0": 1.06, "HISS": 1.3, "HSE06, relaxed": 0.77}}}, "search": "22 relaxations at neighbouring places, 16 NEBs and 19 saddles, some of which may be the same", "hops": [{"hop": "the spare oxide ion moves on", "the_spare's_place_moves,_whichever_O_takes_it,_by_Å": 6.19, "saddles_on_the_way": 2, "film's_change": {"furthest_move": "O by 2.15 Å", "move_over_0.5_Å": "3 O and 1 In", "bonds_broken": "5 In–O", "bonds_made": "7 In–O"}, "saddle": {"its_unstable_mode_moves_most": "O", "moving_O's_metals": "In at 2.17 Å (6 O), In at 2.29 Å (6 O), In at 2.43 Å (6 O), In at 2.52 Å (6 O), In at 2.64 Å (7 O)", "atoms_within_3.5_Å_of_the_moving_O_xyz": "O 0.00 0.00 0.00; In -0.78 1.98 0.42; In 2.03 0.24 -1.03; In 0.01 -2.42 0.11; In -1.05 -0.35 -2.26; In 1.53 0.19 2.15; O 1.69 -1.79 -1.03; O 0.53 0.89 -2.64; O 0.61 -1.98 2.10; O -1.85 1.88 -1.38; O 2.66 1.31 0.77; O -1.01 -2.40 -1.80; O -2.04 1.40 2.03; O 0.48 2.50 2.02; O 0.81 3.15 -0.82", "imaginary_wavenumber_cm⁻¹": 104}, "end": {"it_is": "an oxide ion", "its_anions": [{"atom": "O", "its_metals_(and_how_many_O_each_has)": "In at 2.07 Å (6 O), In at 2.09 Å (6 O), In at 2.17 Å (6 O)", "Bader_charge_e": -1.28}]}, "end_over_the_start_eV": {"r²SCAN": 0.03, "HSE06": 0.1, "DD-PBE0": 0.09, "HISS": 0.13}, "barrier_eV": {"r²SCAN": 0.57, "HSE06": 0.65, "DD-PBE0": 0.65, "HISS": 0.74, "HSE06, relaxed": 0.65}, "barrier's_range_across_methods": {"eV": 0.16, "percent_of_their_mean": 25}, "zero-point_change_eV": -0.02, "rates": {"100 °C": {"prefactor_THz": 6.7, "log10_of_the_rate_per_second": {"r²SCAN": 5.1, "HSE06": 4.0, "DD-PBE0": 4.1, "HISS": 2.9, "HSE06, relaxed": 4.0}, "range_in_decades": 2.2}, "250 °C": {"prefactor_THz": 6.4, "log10_of_the_rate_per_second": {"r²SCAN": 7.3, "HSE06": 6.5, "DD-PBE0": 6.6, "HISS": 5.7, "HSE06, relaxed": 6.5}, "range_in_decades": 1.6}, "400 °C": {"prefactor_THz": 6.3, "log10_of_the_rate_per_second": {"r²SCAN": 8.5, "HSE06": 7.9, "DD-PBE0": 7.9, "HISS": 7.3, "HSE06, relaxed": 7.9}, "range_in_decades": 1.2}}, "notes": ["At the end, relaxing in HSE06 led to another structure, with a move of 0.7 Å, so that has no value."]}, {"hop": "the spare oxide ion moves on", "the_spare's_place_moves,_whichever_O_takes_it,_by_Å": 4.94, "saddles_on_the_way": 1, "film's_change": {"furthest_move": "O by 2.10 Å", "move_over_0.5_Å": "5 O and 1 In", "bonds_broken": "5 In–O", "bonds_made": "4 In–O"}, "saddle": {"its_unstable_mode_moves_most": "O", "moving_O's_metals": "In at 2.08 Å (5 O), In at 2.09 Å (6 O), In at 2.28 Å (6 O)", "atoms_within_3.5_Å_of_the_moving_O_xyz": "O 0.00 0.00 0.00; In -1.60 1.22 0.56; In 2.04 -0.15 -0.43; In -0.35 -1.97 -1.08; O 1.25 -2.11 0.28; In -0.36 -1.78 2.03; O -2.35 0.62 -1.28; O -1.77 -0.03 2.25; O 1.45 -0.84 -2.43; O -1.61 -2.53 0.50; O -0.62 3.19 0.55; O 0.50 1.79 2.84; O 2.64 1.97 -0.83; O 3.17 0.38 1.31", "imaginary_wavenumber_cm⁻¹": 62}, "end": {"it_is": "an oxide ion", "its_anions": [{"atom": "O", "its_metals_(and_how_many_O_each_has)": "In at 2.11 Å (5 O), In at 2.13 Å (6 O), In at 2.21 Å (6 O)", "Bader_charge_e": -1.28}]}, "end_over_the_start_eV": {"r²SCAN": 0.97, "HSE06": 1.05, "DD-PBE0": 1.05, "HISS": 1.16, "HSE06, relaxed": 1.02}, "barrier_eV": {"r²SCAN": 1.48, "HSE06": 1.57, "DD-PBE0": 1.57, "HISS": 1.69, "HSE06, relaxed": 1.58}, "barrier's_range_across_methods": {"eV": 0.21, "percent_of_their_mean": 13}, "zero-point_change_eV": -0.02, "rates": {"100 °C": {"prefactor_THz": 20.0, "log10_of_the_rate_per_second": {"r²SCAN": -6.7, "HSE06": -7.9, "DD-PBE0": -7.9, "HISS": -9.6, "HSE06, relaxed": -8.1}, "range_in_decades": 2.9}, "250 °C": {"prefactor_THz": 20.0, "log10_of_the_rate_per_second": {"r²SCAN": -1.0, "HSE06": -1.8, "DD-PBE0": -1.8, "HISS": -3.0, "HSE06, relaxed": -2.0}, "range_in_decades": 2.0}, "400 °C": {"prefactor_THz": 20.0, "log10_of_the_rate_per_second": {"r²SCAN": 2.2, "HSE06": 1.5, "DD-PBE0": 1.5, "HISS": 0.6, "HSE06, relaxed": 1.4}, "range_in_decades": 1.6}}}], "barriers_of_the_other_hops_that_were_found,_in_r²SCAN_at_the_lower_cutoff_eV": [1.8, 1.82], "notes": ["In r²SCAN, another charge's lowest form lies under the top of every hop that was found, so it may sooner change its charge. Doing so in place may take more."]}, {"charge": "0", "start": {"it_is": "a peroxide ion", "bonds": ["O–O at 1.502 Å"], "its_anions": [{"atom": "O", "its_metals_(and_how_many_O_each_has)": "In at 2.21 Å (5 O), In at 2.38 Å (6 O), In at 2.41 Å (6 O)", "Bader_charge_e": -0.73}, {"atom": "O", "its_metals_(and_how_many_O_each_has)": "In at 2.18 Å (6 O), In at 2.21 Å (5 O)", "Bader_charge_e": -0.75}]}, "other_charges'_lowest_forms,_with_electrons_at_the_conduction_edge": {"−1": {"away_Å": 1.7, "over_this_start,_with_that_move_but_no_barrier_eV": {"r²SCAN": -0.38, "HSE06": -0.2, "DD-PBE0": -0.48, "HISS": -0.5, "HSE06, relaxed": -0.28}}, "−2": {"away_Å": 5.1, "over_this_start,_with_that_move_but_no_barrier_eV": {"r²SCAN": -0.81, "HSE06": -0.98, "DD-PBE0": -1.54, "HISS": -1.8, "HSE06, relaxed": -1.05}}}, "search": "36 relaxations at neighbouring places, 14 NEBs and 20 saddles, some of which may be the same", "hops": [{"hop": "the O–O bond passes to another pair of O", "saddles_on_the_way": 1, "film's_change": {"furthest_move": "O by 1.52 Å", "move_over_0.5_Å": "1 O", "bonds_broken": "1 In–O", "bonds_made": "1 In–O"}, "saddle": {"its_unstable_mode_moves_most": "O", "bonds": ["O–O at 2.084 Å", "O–O at 1.961 Å"], "its_anions": [{"atom": "O", "its_metals_(and_how_many_O_each_has)": "In at 2.21 Å (6 O), In at 2.25 Å (5 O), In at 2.28 Å (6 O)", "Bader_charge_e": -1.06}, {"atom": "O", "its_metals_(and_how_many_O_each_has)": "In at 2.18 Å (6 O), In at 2.18 Å (5 O), In at 2.21 Å (5 O), In at 2.54 Å (6 O)", "Bader_charge_e": -1.02}, {"atom": "O", "its_metals_(and_how_many_O_each_has)": "In at 2.21 Å (6 O), In at 2.22 Å (6 O), In at 2.35 Å (6 O)", "Bader_charge_e": -0.76}], "moving_O's_metals": "In at 2.21 Å (6 O), In at 2.22 Å (6 O), In at 2.35 Å (6 O)", "atoms_within_3.5_Å_of_the_moving_O_xyz": "O 0.00 0.00 0.00; O 0.70 1.03 -1.51; O -0.47 -1.38 1.49; In -1.21 0.05 -1.86; In 1.25 -1.83 0.18; In -1.88 0.40 1.35; O 2.56 -0.28 0.83; In 2.54 1.35 -0.39; In -0.30 2.82 -0.70; O -2.88 -0.18 -0.53; O -0.63 -1.95 -2.19; O -1.45 2.49 1.08; O 1.33 2.77 0.68; O -0.78 0.81 3.13", "imaginary_wavenumber_cm⁻¹": 242}, "end": {"it_is": "a peroxide ion", "bonds": ["O–O at 1.534 Å"], "its_anions": [{"atom": "O", "its_metals_(and_how_many_O_each_has)": "In at 2.20 Å (5 O), In at 2.26 Å (6 O), In at 2.26 Å (5 O)", "Bader_charge_e": -0.76}, {"atom": "O", "its_metals_(and_how_many_O_each_has)": "In at 2.18 Å (6 O), In at 2.25 Å (6 O), In at 2.43 Å (6 O)", "Bader_charge_e": -0.73}]}, "end_over_the_start_eV": {"r²SCAN": 0.46, "HSE06": 0.55, "DD-PBE0": 0.55, "HISS": 0.65, "HSE06, relaxed": 0.53}, "barrier_eV": {"r²SCAN": 0.83, "HSE06": 1.28, "DD-PBE0": 1.28, "HISS": 1.58, "HSE06, relaxed": 1.27}, "barrier's_range_across_methods": {"eV": 0.75, "percent_of_their_mean": 60}, "zero-point_change_eV": -0.04, "rates": {"100 °C": {"prefactor_THz": 14.0, "log10_of_the_rate_per_second": {"r²SCAN": 1.9, "HSE06": -4.1, "DD-PBE0": -4.2, "HISS": -8.2, "HSE06, relaxed": -4.0}, "range_in_decades": 10.1}, "250 °C": {"prefactor_THz": 11.0, "log10_of_the_rate_per_second": {"r²SCAN": 5.0, "HSE06": 0.7, "DD-PBE0": 0.7, "HISS": -2.2, "HSE06, relaxed": 0.8}, "range_in_decades": 7.2}, "400 °C": {"prefactor_THz": 11.0, "log10_of_the_rate_per_second": {"r²SCAN": 6.8, "HSE06": 3.4, "DD-PBE0": 3.4, "HISS": 1.2, "HSE06, relaxed": 3.5}, "range_in_decades": 5.6}}, "notes": ["At the saddle, in HSE06, DD-PBE0 and HISS, it's at least partly spin-polarised, though the structure was found without spin."]}], "barriers_of_the_other_hops_that_were_found,_in_r²SCAN_at_the_lower_cutoff_eV": [0.94, 0.98, 1.17, 1.26, 1.27, 1.59, 1.61, 1.79], "notes": ["r²SCAN's search also met a minimum 0.16 eV under the start, with the defect 4.0 Å away and 7 of the atoms moved by over 0.5 Å.", "In r²SCAN, HSE06, DD-PBE0, HISS and relaxed HSE06, another charge's lowest form lies under the top of every hop that was found, so it may sooner change its charge in a film that has free electrons. Doing so in place may take more."]}], "note_on_the_runs": "A run of rough relaxations has up to four, with the time of all and the steps of the longest.", "run_times": ["rough r²SCAN relaxations of a search, in our DFT code, 42 runs (181 atoms): 356 to 2,691 s each on 4 vCPUs (AMD EPYC, AMD EPYC 9755, Intel Xeon).", "rough r²SCAN bands, with their saddles and descents, in our DFT code, 86 runs (181 atoms): 183 to 7,189 s each on 4 vCPUs (AMD EPYC, AMD EPYC 9755, Intel Xeon).", "r²SCAN saddle search and single point, in our DFT code, 3 runs (181 atoms): 324 to 799 s each on 8 vCPUs (AMD EPYC, AMD EPYC 9755).", "single points in HSE06, DD-PBE0, HISS, with the search for lower states, in our DFT code, 6 runs (181 atoms): 39 to 260 s each on one H100.", "HSE06 saddle search and single point, in our DFT code, 3 runs (181 atoms): 33 to 67 s each on one H100.", "r²SCAN relaxation and single point, in our DFT code, 3 runs (181 atoms): 281 to 418 s each on 8 vCPUs (AMD EPYC 9755).", "HSE06 relaxation and single point, in our DFT code, 3 runs (181 atoms): 22 to 30 s each on one H100.", "the whole cell's rough r²SCAN force constants, by finite differences, in our DFT code, 5 runs (181 atoms): 219 to 277 s each on one H100."]}